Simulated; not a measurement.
{"formula": "Sr4GaNbO8", "space_group": "P2_1/c", "property": "effective masses", "method": {"name": "r²SCAN without spin–orbit coupling or phonons, as the bare bands' conductivity masses, averaged over each edge's carriers at 300 K", "program": "The DFT code and BoltzTraP2 26.3.1", "known_error": "We have no test on bands as narrow as its holes', whose masses depend strongly on the functional, and whose real carriers often hop as small polarons, while in our tests the electrons' masses of 12 semiconductors were 8% off HSE06's."}, "notes": ["A carrier's mass is the harmonic mean over directions.", "The distance to the next band is the least at one k-point, among the states within 0.1 eV of the edge.", "A density-of-states mass gives the effective density of states at 300 K, and can lie under the conductivity mass where a band isn't parabolic.", "Values are capped at 50 mₑ. A heavier mass is only rough, and the interpolation's noise can make it far too light.", "Coordinates of k are in the reciprocal axes of the conventional cell.", "The remaining notes are on the crystal's structure and ground state.", "In a wide-gap oxide of Ti, V, Nb, Ta, Mo or W, the gap in r²SCAN is typically 0 to 15% below the measured edge of absorption, by our tests."], "values": {"electron_mass_mₑ": 1.8, "electron_masses_by_direction_mₑ": {"along b": 0.6, "at 10° from a": "over 50", "at 10° from the normal to the ab plane": "over 50"}, "electron_density_of_states_mass_mₑ": 5.9, "effective_density_of_conduction_states_at_300_K_per_cm3": 3.6e+20, "conduction_bottom_at": "zone-boundary point k = (0.5, 0, 0)", "distance_to_the_next_conduction_band_eV": 0.0, "hole_mass_mₑ": 8.1, "hole_masses_by_direction_mₑ": {"along b": 4.4, "at 31° from [10−1]": 8.8, "at 20° from [101]": 31}, "hole_density_of_states_mass_mₑ": 6.9, "effective_density_of_valence_states_at_300_K_per_cm3": 4.6e+20, "valence_top_at": "Γ", "distance_to_the_next_valence_band_eV": 0.0}, "structure": {"cell": {"a": 7.213, "b": 5.822, "c": 19.943, "beta": 97.84}, "sites": [["Sr", "4e", 0.0025, 0.2488, 0.3629], ["Sr", "4e", 0.2054, 0.2224, 0.0468], ["Sr", "4e", 0.3591, 0.7156, 0.29], ["Sr", "4e", 0.4722, 0.7473, 0.0993], ["Ga", "4e", 0.2383, 0.7174, 0.9436], ["Nb", "4e", 0.1612, 0.2374, 0.2116], ["O", "4e", 0.0061, -0.0025, 0.2568], ["O", "4e", 0.0463, 0.6981, 0.373], ["O", "4e", 0.1601, 0.6997, 0.5252], ["O", "4e", 0.2538, 0.0979, 0.443], ["O", "4e", 0.2853, 0.0331, 0.6634], ["O", "4e", 0.2995, 0.5113, 0.6805], ["O", "4e", 0.3178, 0.2218, 0.7951], ["O", "4e", 0.4513, 0.6603, 0.4186]], "relaxed_in": "r²SCAN", "starting_structure": "a guess, made by putting other elements into another crystal's structure, and relaxing or resizing it with learned potentials"}, "ground_state": {"method": "r²SCAN", "program": "dft", "energy_above_hull_meV_per_atom": 0, "magnetic_order": "none"}, "notes_on_the_results": {"notes": ["Electrons, whose edge lies at the zone-boundary point k = (0.5, 0, 0): 0.60 mₑ along b, 120 at 10° from a and 680 at 10° from the normal to the ab plane, with a harmonic mean of 1.79. Their density-of-states mass, with all bands and valleys, is 5.89 mₑ. Two bands meet at the edge, to within 5 meV."]}, "run_times": {"this_property": ["r²SCAN single point with band energies, 6 runs (56 atoms, 12 k-points): from 10 s (bands at 1 k-point) to 2.4 min (bands at 320 k-points) on 16 vCPUs (AMD EPYC), summing to 7.3 min.", "BoltzTraP2, band interpolation and Boltzmann transport (56 atoms, 26 bands, 348 irreducible k-points): 5 s on 4 vCPUs (AMD EPYC).", "Together these used 2.0 vCPU-hours."]}}